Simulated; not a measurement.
{"formula": "Sr3Rh2O6", "space_group": "R-3c", "property": "phonon spectrum", "method": {"name": "harmonic phonons by finite displacements in r²SCAN", "program": "The DFT code for the forces and phonopy 4.13 for the interpolation, with our own scripts for the force constants and sums", "known_error": "In our tests of r²SCAN on insulators without moments, the highest optical frequency at Γ, without any longitudinal shift, was typically 1.3% from the measured one (91 crystals) and the entropy at 298 K 1.2% (62), with nine in ten within about 6 and 4%, but one soft polar mode was 30% too low."}, "notes": ["The force constants are from frozen waves at 4 distinct wavevectors, on a superlattice that is at least 13 Å across.", "The LO–TO splitting is from Born charges and ε∞ found by perturbation theory with r²SCAN.", "The sums over the modes are given whether or not the crystal survives to each temperature, and leave out anharmonicity and thermal expansion.", "An instability between the calculated wavevectors could be missed, as could a weak one to a uniform strain.", "The Debye temperature is that of a Debye spectrum with the same mean frequency, and can lie far from the usual one, which rests on the sound waves.", "The dispersion's lines are in the reciprocal axes of the conventional cell, and run from Γ up to the wave that doubles the primitive cell. A point with * is interpolated, which is least sure for the lowest branches, and can make a real mode imaginary. At ζ = 0 the longitudinal modes have their shift for that direction.", "Wavevectors q are in the reciprocal axes of the conventional cell.", "The remaining notes are on the crystal's structure and ground state.", "In our tests on compounds of Rh, Ir, Pd, Pt or Au with oxygen or a halogen, the gap in r²SCAN was typically 30 to 50% narrower than HSE06's, which may itself be too wide."], "values": {"has_imaginary_modes": false, "highest_frequency_cm-1": 606, "optical_frequencies_at_gamma_cm-1": [106, 106, 111, 111, 111, 116, 117, 121, 121, 135, 142, 142, 156, 156, 159, 159, 166, 168, 168, 171, 180, 180, 201, 201, 221, 234, 248, 251, 268, 268, 294, 294, 297, 308, 308, 314, 318, 341, 341, 344, 377, 377, 382, 391, 391, 407, 407, 416, 416, 433, 486, 494, 494, 511, 523, 523, 528, 553, 553, 570, 570, 580, 603], "frequencies_at_zone_boundary_cm-1": {"q = (1/2, 0, 1/2)": [66, 66, 82, 82, 110, 110, 119, 119, 122, 122, 132, 132, 138, 138, 144, 144, 150, 150, 159, 159, 167, 167, 170, 170, 194, 194, 209, 209, 232, 232, 264, 264, 278, 278, 300, 300, 314, 314, 331, 331, 335, 335, 364, 364, 385, 385, 389, 389, 412, 412, 421, 421, 466, 466, 508, 508, 512, 512, 543, 543, 562, 562, 571, 571, 591, 591], "q = (0, 1/2, 1)": [73, 91, 94, 99, 101, 106, 109, 110, 115, 122, 123, 129, 131, 134, 138, 151, 152, 156, 158, 165, 169, 170, 190, 194, 194, 203, 206, 214, 224, 227, 235, 255, 278, 278, 280, 295, 304, 315, 326, 330, 342, 349, 367, 373, 377, 384, 398, 398, 404, 415, 421, 428, 440, 475, 503, 505, 529, 539, 539, 546, 563, 565, 566, 569, 579, 606], "q = (0, 0, 3/2)": [102, 102, 109, 109, 109, 109, 121, 121, 121, 121, 134, 134, 134, 134, 138, 138, 152, 152, 153, 153, 153, 153, 191, 191, 198, 198, 198, 198, 228, 228, 242, 242, 242, 242, 307, 307, 321, 321, 332, 332, 332, 332, 378, 378, 378, 378, 378, 378, 419, 419, 419, 419, 464, 464, 530, 530, 530, 530, 553, 553, 561, 561, 561, 561, 585, 585]}, "dispersion_cm-1": {"(ζ, 0, 0)": {"ζ = 0": [0, 0, 0, 106, 106, 111, 111, 113, 116, 117, 121, 121, 135, 142, 143, 156, 158, 159, 159, 166, 168, 168, 171, 180, 181, 201, 221, 234, 245, 248, 251, 268, 268, 294, 294, 297, 308, 314, 318, 332, 341, 344, 360, 377, 377, 382, 391, 391, 407, 411, 416, 424, 433, 486, 494, 499, 511, 523, 528, 553, 553, 570, 570, 580, 585, 603], "ζ = 3/4*": [74, 88, 90, 91, 103, 108, 111, 113, 121, 121, 122, 126, 135, 140, 141, 148, 153, 156, 157, 159, 167, 168, 184, 193, 195, 201, 211, 220, 225, 236, 244, 248, 256, 274, 284, 294, 312, 318, 321, 326, 347, 359, 362, 368, 383, 389, 397, 398, 403, 406, 425, 428, 439, 476, 509, 509, 528, 532, 543, 546, 558, 560, 565, 577, 579, 603], "ζ = 3/2": [73, 91, 94, 99, 101, 106, 109, 110, 115, 122, 123, 129, 131, 134, 138, 151, 152, 156, 158, 165, 169, 170, 190, 194, 194, 203, 206, 214, 224, 227, 235, 255, 278, 278, 280, 295, 304, 315, 326, 330, 342, 349, 367, 373, 377, 384, 398, 398, 404, 415, 421, 428, 440, 475, 503, 505, 529, 539, 539, 546, 563, 565, 566, 569, 579, 606]}, "(ζ, ζ, 0)": {"ζ = 0": [0, 0, 0, 106, 106, 111, 111, 113, 116, 117, 121, 121, 135, 142, 143, 156, 158, 159, 159, 166, 168, 168, 171, 180, 181, 201, 221, 234, 245, 248, 251, 268, 268, 294, 294, 297, 308, 314, 318, 332, 341, 344, 360, 377, 377, 382, 391, 391, 407, 411, 416, 424, 433, 486, 494, 499, 511, 523, 528, 553, 553, 570, 570, 580, 585, 603], "ζ = 1/3*": [57, 76, 98, 99, 102, 109, 109, 114, 114, 122, 124, 130, 132, 136, 138, 150, 151, 154, 158, 165, 168, 169, 173, 188, 192, 202, 220, 225, 227, 233, 238, 253, 272, 279, 289, 295, 311, 313, 322, 331, 339, 355, 368, 370, 375, 381, 394, 402, 406, 413, 420, 425, 439, 479, 504, 506, 520, 528, 542, 547, 554, 567, 568, 578, 579, 604], "ζ = 1/2": [73, 91, 94, 99, 101, 106, 109, 110, 115, 122, 123, 129, 131, 134, 138, 151, 152, 156, 158, 165, 169, 170, 190, 194, 194, 203, 206, 214, 224, 227, 235, 255, 278, 278, 280, 295, 304, 315, 326, 330, 342, 349, 367, 373, 377, 384, 398, 398, 404, 415, 421, 428, 440, 475, 503, 505, 529, 539, 539, 546, 563, 565, 566, 569, 579, 606]}, "(0, 0, ζ)": {"ζ = 0": [0, 0, 0, 106, 106, 111, 111, 116, 117, 121, 121, 126, 136, 142, 142, 156, 156, 159, 159, 166, 168, 168, 171, 180, 180, 201, 201, 221, 234, 248, 251, 268, 268, 294, 294, 300, 308, 308, 318, 341, 341, 344, 352, 377, 377, 391, 391, 407, 407, 416, 416, 419, 433, 486, 494, 494, 523, 523, 528, 551, 553, 553, 570, 570, 580, 603], "ζ = 3/4*": [63, 63, 99, 100, 100, 100, 107, 107, 121, 121, 121, 128, 139, 139, 144, 153, 158, 158, 161, 161, 165, 165, 190, 192, 192, 200, 200, 201, 225, 246, 246, 253, 272, 293, 293, 303, 303, 305, 317, 329, 344, 344, 377, 377, 381, 394, 395, 395, 397, 397, 428, 428, 453, 472, 506, 506, 523, 523, 531, 551, 559, 559, 570, 570, 587, 600], "ζ = 3/2": [102, 102, 109, 109, 109, 109, 121, 121, 121, 121, 134, 134, 134, 134, 138, 138, 152, 152, 153, 153, 153, 153, 191, 191, 198, 198, 198, 198, 228, 228, 242, 242, 242, 242, 307, 307, 321, 321, 332, 332, 332, 332, 378, 378, 378, 378, 378, 378, 419, 419, 419, 419, 464, 464, 530, 530, 530, 530, 553, 553, 561, 561, 561, 561, 585, 585]}}, "density_of_states": {"bin_width_cm-1": 40, "percent_of_modes": [0, 2, 11, 15, 10, 6, 6, 7, 6, 9, 6, 3, 4, 7, 7, 1]}, "mean_frequency_cm-1": 295, "mean_frequency_by_element_cm-1": {"Sr": 144, "Rh": 222, "O": 395}, "debye_temperature_of_the_mean_frequency_K": 567, "widest_gap_cm-1": 8, "branch_groups": [{"branches": 54, "range_cm-1": [0, 486], "kinetic_energy_percent": {"O": 47, "Sr": 33, "Rh": 20}}, {"branches": 12, "range_cm-1": [494, 606], "kinetic_energy_percent": {"O": 91}}], "zero_point_energy_meV_per_atom": 54.9, "vibrational_free_energy_meV_per_atom": {"50 K": 55, "100 K": 53, "200 K": 42, "298 K": 23, "600 K": -75, "1000 K": -262}, "vibrational_entropy_J_per_K_mol_atoms": {"50 K": 1.4, "100 K": 5.9, "200 K": 15.1, "298 K": 22.7, "600 K": 38.4, "1000 K": 50.7}, "isochoric_heat_capacity_J_per_K_mol_atoms": {"50 K": 3.6, "100 K": 9.6, "200 K": 17.1, "298 K": 20.6, "600 K": 23.7, "1000 K": 24.5}, "isochoric_specific_heat_at_298_K_J_per_g_K": 0.401, "mean_on_site_force_constant_N_per_m": {"Sr": 121, "Rh": 401, "O": 163}, "rms_displacement_along_one_axis_at_298_K_Å": {"Sr": 0.076, "Rh": 0.062, "O": 0.08}, "rms_displacement_along_one_axis_at_0_K_Å": {"Sr": 0.039, "Rh": 0.032, "O": 0.056}, "rms_displacement_by_axis_at_298_K_Å": {"Sr": {"c": 0.082, "perpendicular to c": 0.073}, "Rh": {"c": 0.054, "perpendicular to c": 0.065}, "O": {"c": 0.08, "perpendicular to c": 0.08}}}, "structure": {"cell": {"a": 9.473, "c": 11.416}, "sites": [["Sr", "18e", 0.3671, 0, 0.25], ["Rh", "6a", 0, 0, 0.25], ["Rh", "6b", 0, 0, 0], ["O", "36f", 0.0282, 0.1733, 0.3832]], "relaxed_in": "r²SCAN", "starting_structure": "a guess, made by putting other elements into another crystal's structure, and relaxing or resizing it with learned potentials"}, "ground_state": {"method": "r²SCAN", "program": "dft", "energy_above_hull_meV_per_atom": 16, "magnetic_order": "none"}, "notes_on_the_results": {"notes": ["The optical frequencies at Γ are without the shift of the longitudinal modes, which takes none above the highest.", "The zone's boundary is listed only where a wave doubles the cell. The softest mode there has 50% of its kinetic energy on Sr, 34% on Rh and 16% on O, and moves the atoms mostly perpendicular to c."]}, "run_times": {"this_property": ["r²SCAN single point (22 atoms, 128 k-points): 46 s on 4 vCPUs (Intel Xeon).", "r²SCAN single point, 56 runs: from 25 s (22 atoms, 128 k-points) to 2.1 min (44 atoms, 64 k-points) on 16 vCPUs (Intel Xeon), summing to 72 min.", "r²SCAN DFPT permittivity and Born charges with their ground state (22 atoms, 108 k-points, further k-points of its own for the field's response): 49 s on 16 vCPUs (Intel Xeon).", "phonopy, phonon spectrum and thermal properties from given force constants (22 atoms): 5 s on 4 vCPUs (Intel Xeon).", "phonopy, phonon density of states from given force constants (22 atoms): 2 s on 4 vCPUs (Intel Xeon).", "phonopy, phonon dispersion from given force constants (22 atoms): 1 s on 4 vCPUs (Intel Xeon).", "Together these used 19 vCPU-hours."]}}